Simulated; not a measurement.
{"series": "Selective deposition: HfCp(NMe₂)₃ [(cyclopentadienyl)tris(dimethylamido)hafnium] on a layer of each inhibitor on bare W(110)", "what_changes": "the inhibitor", "about": "These values are gathered from the members' own records, and the series may have further members that aren't given here. A pair of members is compared in the methods that have both. The methods disagree on it if two put it in opposite orders, each by more than any stated margin, and it's otherwise too close to tell if one is within that margin. Signs are counted likewise. A percentage is null where the mean size is within the margin. Agreement between methods doesn't show that they're right.", "quantities": [{"quantity": "the whole precursor's adsorption energy on the full layer, in eV", "methods_and_checks": ["Plane-wave PAW DFT on slabs in the DFT code. Learned potentials proposed the structures, r²SCAN+rVV10 converged them, and any other method is a single point on those. Energies have no zero-point terms. Each member has the fastest of its searched reactions, by transition-state theory at 250 °C and 10 Pa, so the sort can change along the series. A product can fall back until its by-product leaves, or until a further step uses it up, which is assumed to take a second. An H atom that splits off an arriving molecule on a metal is assumed not to return. The layer is one packing in a small periodic cell, on an ideal slab, and a missing molecule repeats in every cell. A real layer has a range of gaps, and boundaries and dirt, and can spread aside to make room. A co-reactant can also change it, as by hydrolysing a silane's remaining ligands. So these numbers don't say whether a real film grows. No barrier in a layer has been checked against a measurement. Forty cases on layers were searched again, from another seed and with twice the effort. In r²SCAN+rVV10, 76 bound states moved by 0.06 eV on average (5% of the binding), and three were lower by 0.2 to 0.9 eV. 126 reactions' tops moved by 0.15 eV (13% of their mean distance from the gas's level): 12 were lower by 0.2 to 1.3 eV, and 14 higher by 0.2 to 1.0. So the fastest rate at 250 °C moved over a hundredfold on 17 of 75 faces. Both searches share their potentials and their rules for sites, and can miss the same path. These are calculated steps on ideal slabs, and no forecast of whether or where a film grows, even where the methods agree. A rule that we built on such steps called 22 of 50 published cases of selective deposition rightly (44%), where always saying “no selectivity” gets 25."], "members": [{"member": "AcOH [acetic acid]", "r²SCAN+rVV10": -0.61, "rev-vdW-DF2": -0.51, "optB88-vdW": -0.79}, {"member": "BuCCH [1-hexyne]", "r²SCAN+rVV10": -0.64, "rev-vdW-DF2": -0.53, "optB88-vdW": -0.84}, {"member": "CF₃COOH [trifluoroacetic acid]", "note": "It's held by a transfer of charge, with no bond, and so this depends on its coverage.", "r²SCAN+rVV10": -1.31, "rev-vdW-DF2": -1.15, "optB88-vdW": -1.53}, {"member": "C₆H₆ [benzene]", "r²SCAN+rVV10": -0.91, "rev-vdW-DF2": -0.79, "optB88-vdW": -1.05}, {"member": "EtI [iodoethane]", "r²SCAN+rVV10": -0.77, "rev-vdW-DF2": -0.65, "optB88-vdW": -0.92}, {"member": "EtSH [ethanethiol]", "r²SCAN+rVV10": -0.57, "rev-vdW-DF2": -0.47, "optB88-vdW": -0.74}, {"member": "HCOOH [formic acid]", "r²SCAN+rVV10": -0.93, "rev-vdW-DF2": -0.69, "optB88-vdW": -0.99}, {"member": "Hacac [acetylacetone (enol)]", "rev-vdW-DF2": -0.69, "optB88-vdW": -0.97}, {"member": "Hhfac [hexafluoroacetylacetone (enol)]", "r²SCAN+rVV10": -1.06, "rev-vdW-DF2": -0.82, "optB88-vdW": -1.17}, {"member": "Hthd [2,2,6,6-tetramethyl-3,5-heptanedione (enol)]", "r²SCAN+rVV10": -0.78, "rev-vdW-DF2": -0.6, "optB88-vdW": -0.93}, {"member": "IMe [1,3-dimethylimidazol-2-ylidene]", "r²SCAN+rVV10": -0.84, "optB88-vdW": -1.01}, {"member": "MeSH [methanethiol]", "r²SCAN+rVV10": -0.75, "rev-vdW-DF2": -0.63, "optB88-vdW": -0.9}, {"member": "NMe₃ [trimethylamine]", "r²SCAN+rVV10": -0.77, "rev-vdW-DF2": -0.63, "optB88-vdW": -0.87}, {"member": "PhNMe₂ [N,N-dimethylaniline]", "r²SCAN+rVV10": -0.94, "optB88-vdW": -1.1}, {"member": "PhSH [benzenethiol]", "r²SCAN+rVV10": -0.91, "rev-vdW-DF2": -0.79, "optB88-vdW": -1.04}, {"member": "Si(nPr)(OMe)₃ [trimethoxy(propyl)silane]", "r²SCAN+rVV10": -0.92, "rev-vdW-DF2": -0.82, "optB88-vdW": -1.16}, {"member": "Si(nPr)Cl₃ [trichloro(propyl)silane]", "r²SCAN+rVV10": -1.01, "optB88-vdW": -1.14}, {"member": "SiMe₂(NMe₂)₂ [bis(dimethylamino)dimethylsilane]", "r²SCAN+rVV10": -0.76, "rev-vdW-DF2": -0.62, "optB88-vdW": -0.9}, {"member": "SiMe₂(nBu)(NMe₂) [butyl(dimethylamino)dimethylsilane]", "r²SCAN+rVV10": -0.99, "rev-vdW-DF2": -0.83, "optB88-vdW": -1.23}, {"member": "SiMe₂(nOct)(NMe₂) [(dimethylamino)dimethyl(octyl)silane]", "r²SCAN+rVV10": -0.96, "rev-vdW-DF2": -0.83, "optB88-vdW": -1.21}, {"member": "SiMe₃(NMe₂) [(dimethylamino)trimethylsilane]", "r²SCAN+rVV10": -0.68, "rev-vdW-DF2": -0.61, "optB88-vdW": -0.91}, {"member": "SiPh(OMe)₃ [trimethoxy(phenyl)silane]", "r²SCAN+rVV10": -1.18, "rev-vdW-DF2": -1.03, "optB88-vdW": -1.41}, {"member": "aniline", "r²SCAN+rVV10": -0.97, "rev-vdW-DF2": -0.82, "optB88-vdW": -1.12}, {"member": "benzaldehyde", "r²SCAN+rVV10": -1.0, "rev-vdW-DF2": -0.8, "optB88-vdW": -1.02}, {"member": "benzotriazole", "r²SCAN+rVV10": -1.25, "rev-vdW-DF2": -1.04, "optB88-vdW": -1.34}, {"member": "butanal", "r²SCAN+rVV10": -0.7, "rev-vdW-DF2": -0.55, "optB88-vdW": -0.85}, {"member": "hexyne [3-hexyne]", "r²SCAN+rVV10": -0.83, "optB88-vdW": -1.0}, {"member": "iPrOH [isopropanol]", "r²SCAN+rVV10": -0.79, "rev-vdW-DF2": -0.66, "optB88-vdW": -0.95}, {"member": "nPrCOOH [butanoic acid]", "r²SCAN+rVV10": -1.04, "rev-vdW-DF2": -0.88, "optB88-vdW": -1.33}, {"member": "pyridine", "rev-vdW-DF2": -0.6, "optB88-vdW": -0.87}, {"member": "pyrrole", "r²SCAN+rVV10": -1.06, "rev-vdW-DF2": -0.93, "optB88-vdW": -1.26}, {"member": "thiophene", "r²SCAN+rVV10": -1.03, "rev-vdW-DF2": -0.87, "optB88-vdW": -1.14}, {"member": "triazole [1,2,4-triazole]", "r²SCAN+rVV10": -1.21, "rev-vdW-DF2": -1.08, "optB88-vdW": -1.37}]}, {"quantity": "the energy of the fastest reaction's top on the full layer, from the reactants, in eV"}, {"quantity": "the whole precursor's adsorption energy on the layer with one molecule missing, in eV", "methods_and_checks": ["Plane-wave PAW DFT on slabs in the DFT code. Learned potentials proposed the structures, r²SCAN+rVV10 converged them, and any other method is a single point on those. Energies have no zero-point terms. Each member has the fastest of its searched reactions, by transition-state theory at 250 °C and 10 Pa, so the sort can change along the series. A product can fall back until its by-product leaves, or until a further step uses it up, which is assumed to take a second. An H atom that splits off an arriving molecule on a metal is assumed not to return. The layer is one packing in a small periodic cell, on an ideal slab, and a missing molecule repeats in every cell. A real layer has a range of gaps, and boundaries and dirt, and can spread aside to make room. A co-reactant can also change it, as by hydrolysing a silane's remaining ligands. So these numbers don't say whether a real film grows. No barrier in a layer has been checked against a measurement. Forty cases on layers were searched again, from another seed and with twice the effort. In r²SCAN+rVV10, 76 bound states moved by 0.06 eV on average (5% of the binding), and three were lower by 0.2 to 0.9 eV. 126 reactions' tops moved by 0.15 eV (13% of their mean distance from the gas's level): 12 were lower by 0.2 to 1.3 eV, and 14 higher by 0.2 to 1.0. So the fastest rate at 250 °C moved over a hundredfold on 17 of 75 faces. Both searches share their potentials and their rules for sites, and can miss the same path. These are calculated steps on ideal slabs, and no forecast of whether or where a film grows, even where the methods agree. A rule that we built on such steps called 22 of 50 published cases of selective deposition rightly (44%), where always saying “no selectivity” gets 25."], "members": [{"member": "AcOH [acetic acid]", "r²SCAN+rVV10": -0.51, "rev-vdW-DF2": -0.42, "optB88-vdW": -0.67}, {"member": "BuCCH [1-hexyne]", "r²SCAN+rVV10": -0.66, "rev-vdW-DF2": -0.51, "optB88-vdW": -0.82}, {"member": "CF₃COOH [trifluoroacetic acid]", "r²SCAN+rVV10": -1.46, "rev-vdW-DF2": -1.22, "optB88-vdW": -1.55}, {"member": "C₆H₆ [benzene]", "r²SCAN+rVV10": -2.2, "rev-vdW-DF2": -1.77, "optB88-vdW": -1.71}, {"member": "EtI [iodoethane]", "r²SCAN+rVV10": -1.33, "rev-vdW-DF2": -1.1, "optB88-vdW": -1.2}, {"member": "EtSH [ethanethiol]", "r²SCAN+rVV10": -0.61, "rev-vdW-DF2": -0.34, "optB88-vdW": -0.59}, {"member": "HCOOH [formic acid]", "r²SCAN+rVV10": -1.04, "rev-vdW-DF2": -0.86, "optB88-vdW": -1.18}, {"member": "Hacac [acetylacetone (enol)]", "r²SCAN+rVV10": -2.21, "rev-vdW-DF2": -1.84, "optB88-vdW": -1.87}, {"member": "Hhfac [hexafluoroacetylacetone (enol)]", "r²SCAN+rVV10": -2.76, "rev-vdW-DF2": -2.33, "optB88-vdW": -2.39}, {"member": "Hthd [2,2,6,6-tetramethyl-3,5-heptanedione (enol)]", "r²SCAN+rVV10": -2.82, "rev-vdW-DF2": -2.23, "optB88-vdW": -2.28}, {"member": "IMe [1,3-dimethylimidazol-2-ylidene]", "r²SCAN+rVV10": -1.02, "rev-vdW-DF2": -0.82, "optB88-vdW": -1.17}, {"member": "MeSH [methanethiol]", "r²SCAN+rVV10": -0.73, "rev-vdW-DF2": -0.61, "optB88-vdW": -0.87}, {"member": "NMe₃ [trimethylamine]", "r²SCAN+rVV10": -1.08, "rev-vdW-DF2": -0.92, "optB88-vdW": -1.22}, {"member": "PhNMe₂ [N,N-dimethylaniline]", "r²SCAN+rVV10": -2.15, "rev-vdW-DF2": -1.78, "optB88-vdW": -1.76}, {"member": "PhSH [benzenethiol]", "r²SCAN+rVV10": -2.4, "rev-vdW-DF2": -2.0, "optB88-vdW": -1.93}, {"member": "Si(nPr)(OMe)₃ [trimethoxy(propyl)silane]", "r²SCAN+rVV10": -2.08, "rev-vdW-DF2": -1.69, "optB88-vdW": -1.79}, {"member": "Si(nPr)Cl₃ [trichloro(propyl)silane]", "r²SCAN+rVV10": -3.25, "rev-vdW-DF2": -2.72, "optB88-vdW": -2.71}, {"member": "SiMe₂(NMe₂)₂ [bis(dimethylamino)dimethylsilane]", "r²SCAN+rVV10": -2.18, "rev-vdW-DF2": -1.8, "optB88-vdW": -1.78}, {"member": "SiMe₂(nBu)(NMe₂) [butyl(dimethylamino)dimethylsilane]", "note": "It binds more strongly beyond a barrier to its entry.", "r²SCAN+rVV10": -0.98, "rev-vdW-DF2": -0.82, "optB88-vdW": -1.17}, {"member": "SiMe₂(nOct)(NMe₂) [(dimethylamino)dimethyl(octyl)silane]", "r²SCAN+rVV10": -2.13, "rev-vdW-DF2": -1.8, "optB88-vdW": -1.89}, {"member": "SiMe₃(NMe₂) [(dimethylamino)trimethylsilane]", "r²SCAN+rVV10": -2.19, "rev-vdW-DF2": -1.85, "optB88-vdW": -1.89}, {"member": "SiPh(OMe)₃ [trimethoxy(phenyl)silane]", "r²SCAN+rVV10": -1.8, "rev-vdW-DF2": -1.41, "optB88-vdW": -1.58}, {"member": "aniline", "r²SCAN+rVV10": -1.18, "rev-vdW-DF2": -1.01, "optB88-vdW": -1.27}, {"member": "benzaldehyde", "r²SCAN+rVV10": -2.37, "rev-vdW-DF2": -2.02, "optB88-vdW": -1.97}, {"member": "benzotriazole", "r²SCAN+rVV10": -2.42, "rev-vdW-DF2": -2.05, "optB88-vdW": -1.99}, {"member": "butanal", "r²SCAN+rVV10": -1.05, "rev-vdW-DF2": -0.82, "optB88-vdW": -1.15}, {"member": "hexyne [3-hexyne]", "r²SCAN+rVV10": -1.42, "rev-vdW-DF2": -1.03, "optB88-vdW": -1.12}, {"member": "iPrOH [isopropanol]", "r²SCAN+rVV10": -0.76, "rev-vdW-DF2": -0.63, "optB88-vdW": -0.93}, {"member": "nPrCOOH [butanoic acid]", "r²SCAN+rVV10": -1.78, "rev-vdW-DF2": -1.39, "optB88-vdW": -1.57}, {"member": "pyridine", "r²SCAN+rVV10": -0.86, "rev-vdW-DF2": -0.73, "optB88-vdW": -1.03}, {"member": "pyrrole", "r²SCAN+rVV10": -1.19, "rev-vdW-DF2": -0.97, "optB88-vdW": -1.32}, {"member": "thiophene", "rev-vdW-DF2": -0.9, "optB88-vdW": -1.15}, {"member": "triazole [1,2,4-triazole]", "r²SCAN+rVV10": -2.44, "rev-vdW-DF2": -2.13, "optB88-vdW": -2.08}]}, {"quantity": "the energy of the fastest reaction's top on the layer with one molecule missing, from the reactants, in eV"}]}